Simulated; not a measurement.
{"film": "amorphous In–Zn oxide (In:Zn = 5:1)", "defect": "an added N₂ molecule", "method": "Plane-wave PAW DFT in our DFT code, at the one k-point (¼, ¼, ¼) and at the film's own fixed lattice. r²SCAN found the structures, with the middle of a smooth cutoff at 330 eV in the searches and then at 540 eV. HSE06, DD-PBE0 and HISS are single points at those structures, at 510 eV. DD-PBE0 has 1/ε∞ = 0.244 of exact exchange, by the film's calculated ε∞, and HISS is a double range-separated hybrid. An even number of electrons was relaxed without spin, and then tested for a lower magnetic state in r²SCAN, but not in the hybrids. \"HSE06, relaxed\" is no single point, but has each structure converged again in HSE06. At each charge DFT relaxed starting structures about the site. Where a first round of those gave a form of the wanted sort, with an even number of electrons, a learned potential proposed more. The lowest form of that sort was taken, which needn't be the lowest in the cell. Where hops were searched, it then settled, step by step, into any lower minimum that it reaches with its charge kept, either over less than 0.2 eV or, if that minimum is no hop away, by a way no higher than its lowest hop. The film wasn't annealed about it. Only whole, neutral N₂ was searched. The first starts lay within about 3.5 Å of the chosen O, and were followed wherever they relaxed to. No dispersion correction was added, which would lower a molecule's energy in the film. Its turning and rattling are treated as harmonic vibrations, which is crude in a wide void. A hop moves the defect by over 1.5 Å, or changes which anions are bonded to each other. It keeps its charge all the way, and in r²SCAN has a barrier back of at least 0.15 eV. Ways on which the charge leaves for a band weren't aimed at, and don't count. A hop may only cross the void that it's in, and leaving that can take several times as much, so the lowest doesn't show how mobile it is. It starts beside its cell's widest void, so the barriers to leaving that are probably higher than those between narrower places. A hop's barrier is r²SCAN's highest saddle over the start, with no zero-point energy or correction for images. Where it has several, those within 0.1 eV of that one were tested too, and some lower ones, as where its prefactor is large. Its rate adds the waiting time over any of them that lengthens the wait by a quarter or more in some method. An untested one may still be the slowest. A rate is along that one way, and counts no time in any minimum but the start. A hop's end may fall further. A single hop may be undone, so these aren't the activation energies of diffusion. Rates are from harmonic transition-state theory with quantum modes and no thermal expansion, times Skodje and Truhlar's tunnelling factor for a parabolic barrier. A prefactor is one saddle's rate divided by exp(−barrier/kT), so it includes the zero-point energy, which the barrier leaves out. Every method's rate has r²SCAN's prefactor, in which any other mode within 15 cm⁻¹ of zero counts as 15. A hop is a site's lowest of its sort in r²SCAN, even where the defect would sooner ionise. A site has no value where none of that sort was converged, and may have none where its search suggests a lower one, so those that have one needn't be typical. Nor has it one in a method in which the hop is shallow, with a filled level at its start or a counted saddle over the conduction edge or within 0.3 eV of it. Of a site's hops that end with the same sort of bonds among anions, only the lowest counts, and none does where a lower way was left unjoined. Two sites that lead to one form and hop count once. Each quantity is over the sites that have it in all the methods shown, if there are at least four, and a method that lacks over a fifth of its sites isn't shown. Any groups are by the metals about the defect's anion at the start.", "film's_making": "The film is modelled by 7 cubic, periodic and stoichiometric cells of 174 atoms, with no surface and no hydrogen of their own. A learned potential cooled each from a melt, at 30 K/ps from 1,900 to 700 K, at no pressure. Most compositions were cooled more slowly, but those like this one then tend to crystallise. 1 more of this film's cells was dropped for beginning to crystallise. r²SCAN relaxed the cells to zero pressure, though a cube keeps a shear stress of about 1 GPa, and aged them: it put a vacancy (neutral, and +2) or a proton at each O, or a hydride beside each metal atom, relaxed, undid that and relaxed again, and kept any form that was over 0.04 eV lower with no O–O or metal–metal bond. A wider search can still find lower ones. A sputtered or ALD film isn't made so, and its structure may differ.", "known_errors": {"hops": "At 14 sites of seven such defects in two compositions, r²SCAN's search was repeated with about twice the starts and paths. Two, of F and Cl in an O's place, found lower starts and hadn't ended. Of the others' 14 lowest barriers, eight stayed within 0.05 eV, and six fell, by 3 to 23%, so a lower hop is often missed. Converged again in cells four times as large, in r²SCAN at the lower cutoff, 13 barriers moved by 0.06 eV (root mean square; 4% of their mean), and one of them by about 20%. Another, which moves 26 atoms, didn't converge there. At the same structures, 94 r²SCAN barriers, none of them O₂'s, differed in VASP by 0.05 eV (root mean square; 4% of their mean), and the oxide ion's by 9%. Against the RPA at the same structures, 131 barriers of F, Cl, N₂ and the oxide ion differed by 8% in r²SCAN, 4% in HSE06, 5% in DD-PBE0 and 14% in HISS (root mean squares, over their mean of 1.3 eV). These defects' prefactors weren't tested, and nor was the harmonic approximation."}, "lab_check": {"hops": "We know of no measured barrier or rate that is surely this defect's, so these values are unchecked."}, "density_g/cm³": 6.63, "sites": "7 in 7 cells, each an O that was chosen beside its cell's widest void", "sites_at_which_a_hop_was_found,_by_charge": {"0": 7}, "the barrier of the lowest hop found at charge 0 (N₂ moves to another place), in eV": {"sites": 6, "mean": {"r²SCAN": 1.77, "HSE06": 1.76, "DD-PBE0": 1.76, "HISS": 1.76, "HSE06, relaxed": 1.77}, "standard_deviation": {"r²SCAN": 0.83, "HSE06": 0.84, "DD-PBE0": 0.84, "HISS": 0.88, "HSE06, relaxed": 0.83}, "least": {"r²SCAN": 0.5, "HSE06": 0.56, "DD-PBE0": 0.56, "HISS": 0.66, "HSE06, relaxed": 0.57}, "most": {"r²SCAN": 3.08, "HSE06": 3.14, "DD-PBE0": 3.14, "HISS": 3.28, "HSE06, relaxed": 3.12}}, "log10 of the rate per second of the lowest hop found at charge 0 (N₂ moves to another place), at 100 °C": {"sites": 6, "mean": {"r²SCAN": -11.6, "HSE06": -11.4, "DD-PBE0": -11.4, "HISS": -11.4, "HSE06, relaxed": -11.6}, "standard_deviation": {"r²SCAN": 11.7, "HSE06": 11.7, "DD-PBE0": 11.7, "HISS": 12.0, "HSE06, relaxed": 11.7}}, "log10 of the rate per second of the lowest hop found at charge 0 (N₂ moves to another place), at 250 °C": {"sites": 6, "mean": {"r²SCAN": -4.7, "HSE06": -4.5, "DD-PBE0": -4.6, "HISS": -4.6, "HSE06, relaxed": -4.7}, "standard_deviation": {"r²SCAN": 8.6, "HSE06": 8.5, "DD-PBE0": 8.5, "HISS": 8.7, "HSE06, relaxed": 8.5}}, "log10 of the rate per second of the lowest hop found at charge 0 (N₂ moves to another place), at 400 °C": {"sites": 6, "mean": {"r²SCAN": -0.8, "HSE06": -0.7, "DD-PBE0": -0.8, "HISS": -0.8, "HSE06, relaxed": -0.9}, "standard_deviation": {"r²SCAN": 6.8, "HSE06": 6.8, "DD-PBE0": 6.8, "HISS": 6.8, "HSE06, relaxed": 6.8}}}